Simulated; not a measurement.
{"property": "how strain changes a point defect's energies", "host": "3C-SiC", "formula": "SiC", "defect": "Rh on a site of Si", "symbol": "Rh_Si", "method": "Plane-wave PAW DFT, in a supercell of 256 sites with one k-point away from Γ, Gaussian smearing of 0.01 eV and no symmetry, at 0 K and without vibrations, dispersion or spin–orbit coupling. Each charge starts from its own lowest site, structure and spin, which a search of many sites, rebonded shapes and random moves had found in r²SCAN and HSE06, without strain. Other low shapes or spins were tried again here, and any that came lower was taken. HSE06 relaxed the atoms to 0.005 eV/Å without strain, and to 0.01 at each strain of the series. DD-r²SCAN and r²SCAN each moved the atoms again, without strain. Each method has its own lattice and elastic constants, and its cutoff's middle is 390 eV in HSE06, 450 eV in DD-r²SCAN and 450 eV in r²SCAN. DD-r²SCAN is a dielectric-dependent global hybrid on r²SCAN, whose 15.3% of exact exchange is the inverse of r²SCAN's optical permittivity. G₀W₀ gives only the slope of the host's gap, on r²SCAN's orbitals and lattice and among 6×6×6 k-points. Each relaxed cell was searched for lower electronic states, with an open shell's net spin held. A strained one starts from the unstrained structure and magnetic order, so another form may come lower under strain. Dipoles come from the stress less the perfect supercell's, averaged over the defect's own symmetry. Charged formation energies have Kumagai and Oba's correction, with r²SCAN's static permittivity and its slope in the strain. Their dipoles take the band edge's own slope, in place of the program's estimated offset.", "known_error": "Against measurements, and as a share of their mean size, HSE06 missed the volumes of 12 dopants in Si, Ge, GaAs and diamond by 20% on average, the pressure shifts of 16 levels in Si, Ge, GaAs and InP by 19%, and the traceless dipoles of 6 defects in Si and diamond by 26%, with every clear sign right. Most of those levels' shifts are largely the band's own. No other host was checked, and so no oxide or nitride.", "definitions": "Strain and stress are positive in tension. The conventional cell's a lies along x and its b in the plane of x and y, and tensors are listed as xx, yy, zz, yz, xz and xy. The elastic dipole is minus the formation energy's slope in the strain, with the atoms' chemical potentials fixed. The relaxation volume is that energy's slope in the pressure, where 1 Å³ is 6.24 meV/GPa. It's the crystal's change of volume at a fixed number of sites. An atom's listed neighbours are only its nearest, and may leave out bonds that are over about a tenth longer. A charged defect's values depend on where its electrons go, and have the Fermi level tied to the valence band's top unless they name the conduction band. Where a strain splits either edge, dipoles and slopes take its mean, while the series takes the highest valence state and the lowest conduction one. Under biaxial strain the crystal is a film on the named plane with a free face, and under uniaxial stress a bar along the named direction with free sides, both by linear elasticity. Planes or directions that are alike in HSE06 are listed apart where another method tells them apart. They may be alike only by chance. Otherwise that method's state has less symmetry, or a slight distortion was averaged away in HSE06, and then which of them is singled out is arbitrary. Slopes are for the printed orientation under each equivalent plane or direction. The series takes at each sign the one that lowers the energy most, as if the defect could turn. Each charge is oriented and turned by itself, so the difference of two charges' printed slopes needn't be a level's.", "notes": ["At the charge -1: Another spin lay close in the search, so the spin is uncertain.", "In DD-r²SCAN the dipole of the charge 0 has other axes than in HSE06, so that state has turned or taken another distortion."], "host_crystal": {"space_group": "F-43m", "a_b_c_Å": {"HSE06": [4.349, 4.349, 4.349], "DD-r²SCAN": [4.344, 4.344, 4.344], "r²SCAN": [4.357, 4.357, 4.357]}, "volume_per_atom_Å3": {"HSE06": 10.28, "DD-r²SCAN": 10.25, "r²SCAN": 10.34}, "bulk_modulus_GPa": {"HSE06": 232, "DD-r²SCAN": 235, "r²SCAN": 226}, "elastic_constants_in_HSE06_GPa": {"C11": 416, "C12": 140, "C44": 259}, "band_gap_eV": {"HSE06": 2.22, "DD-r²SCAN": 2.6, "r²SCAN": 1.72}, "gap_under_pressure_meV_per_GPa": {"HSE06": -2.6, "DD-r²SCAN": -1.9, "r²SCAN": -2.8, "G₀W₀": -0.7}, "dipole_to_add_per_unit_charge_for_the_conduction_band_in_HSE06_eV": [-0.6, -0.6, -0.6, 0.0, 0.0, 0.0]}, "states": [{"charge": 1, "net_spin_μB": 0, "structure_in_HSE06": {"point_group_within_0.04_Å": "-43m", "in_words": "One Rh has 4 C at 1.96 Å, and lies on a site of Si, which in the perfect crystal has 4 neighbours at a mean 1.88 Å.", "nearest_atoms_Å": ["Rh 0.00 0.00 0.00", "C -1.13 1.13 -1.13", "C -1.13 -1.13 1.13", "C 1.13 1.13 1.13", "C 1.13 -1.13 -1.13"]}, "Bader_charges_and_volumes_in_HSE06": "Rh +0.58 e and 13.9 Å³; the perfect host's C -2.86 e and 16.3 Å³; the perfect host's Si +2.86 e and 4.3 Å³", "elastic_dipole_eV": {"HSE06": [5.9, 5.9, 5.9, 0.0, 0.0, 0.0], "DD-r²SCAN": [6.2, 6.2, 6.2, 0.0, 0.0, 0.0], "r²SCAN": [6.3, 6.3, 6.3, 0.0, 0.0, 0.0]}, "relaxation_volume_Å3": {"HSE06": 4.1, "DD-r²SCAN": 4.2, "r²SCAN": 4.5}, "relaxation_volume_with_the_Fermi_level_at_the_conduction_band_Å3": {"HSE06": 3.7, "DD-r²SCAN": 3.9, "r²SCAN": 4.0}, "slopes_of_the_formation_energy": {"meV_per_%_of_biaxial_strain": {"(0 0 1), (0 1 0), (1 0 0)": {"HSE06": -78, "DD-r²SCAN": -83, "r²SCAN": -85}}, "meV_per_%_of_strain_under_uniaxial_stress": {"[1 1 0], [1 -1 0], [1 0 -1], [0 1 1], [0 1 -1], [1 0 1]": {"HSE06": -41, "DD-r²SCAN": -44, "r²SCAN": -45}}}}, {"charge": 0, "net_spin_μB": 1, "structure_in_HSE06": {"point_group_within_0.04_Å": "-42m", "in_words": "One Rh has 4 C at 2.00 Å, and lies on a site of Si, which in the perfect crystal has 4 neighbours at a mean 1.88 Å. The largest moments, in μB, are 0.40 on Rh.", "nearest_atoms_Å": ["Rh 0.00 0.00 0.00", "C 1.19 1.13 1.13", "C 1.19 -1.13 -1.13", "C -1.19 1.13 -1.13", "C -1.19 -1.13 1.13"]}, "Bader_charges_and_volumes_in_HSE06": "Rh +0.52 e and 14.2 Å³", "elastic_dipole_eV": {"HSE06": [10.9, 5.2, 5.2, 0.0, 0.0, 0.0], "DD-r²SCAN": [8.7, 8.7, 5.3, 0.0, 0.0, -3.8], "r²SCAN": [10.8, 5.5, 5.5, 0.0, 0.0, 0.0]}, "relaxation_volume_Å3": {"HSE06": 4.9, "DD-r²SCAN": 5.2, "r²SCAN": 5.1}, "slopes_of_the_formation_energy": {"meV_per_%_of_biaxial_strain": {"(0 0 1)": {"HSE06": -126, "DD-r²SCAN": -139, "r²SCAN": -127}, "(0 1 0)": {"HSE06": -126, "DD-r²SCAN": -83, "r²SCAN": -127}, "(1 0 0)": {"HSE06": -30, "DD-r²SCAN": -83, "r²SCAN": -41}}, "meV_per_%_of_strain_under_uniaxial_stress": {"[1 1 0]": {"HSE06": -67, "DD-r²SCAN": -38, "r²SCAN": -68}, "[1 -1 0]": {"HSE06": -67, "DD-r²SCAN": -109, "r²SCAN": -68}, "[1 0 -1], [1 0 1]": {"HSE06": -67, "DD-r²SCAN": -44, "r²SCAN": -68}, "[0 1 1], [0 1 -1]": {"HSE06": -16, "DD-r²SCAN": -44, "r²SCAN": -22}}}}, {"charge": -1, "net_spin_μB": 2, "structure_in_HSE06": {"point_group_within_0.04_Å": "-42m", "in_words": "One Rh has 4 C at 2.03 Å, and lies on a site of Si, which in the perfect crystal has 4 neighbours at a mean 1.88 Å. The largest moments, in μB, are 0.82 on Rh, 0.10 on C, 0.10 on C and 0.10 on C.", "nearest_atoms_Å": ["Rh 0.00 0.00 0.00", "C 1.13 1.19 1.19", "C 1.13 -1.19 -1.19", "C -1.13 1.19 -1.19", "C -1.13 -1.19 1.19"]}, "Bader_charges_and_volumes_in_HSE06": "Rh +0.46 e and 14.7 Å³", "elastic_dipole_eV": {"HSE06": [4.6, 10.6, 10.6, 0.0, 0.0, 0.0], "DD-r²SCAN": [5.0, 11.2, 11.2, 0.0, 0.0, 0.0], "r²SCAN": [4.9, 10.3, 10.3, 0.0, 0.0, 0.0]}, "relaxation_volume_Å3": {"HSE06": 5.9, "DD-r²SCAN": 6.3, "r²SCAN": 6.0}, "relaxation_volume_with_the_Fermi_level_at_the_conduction_band_Å3": {"HSE06": 6.4, "DD-r²SCAN": 6.6, "r²SCAN": 6.5}, "slopes_of_the_formation_energy": {"meV_per_%_of_biaxial_strain": {"(0 0 1), (0 1 0)": {"HSE06": -81, "DD-r²SCAN": -89, "r²SCAN": -86}, "(1 0 0)": {"HSE06": -181, "DD-r²SCAN": -192, "r²SCAN": -175}}, "meV_per_%_of_strain_under_uniaxial_stress": {"[1 1 0], [1 -1 0], [1 0 -1], [1 0 1]": {"HSE06": -43, "DD-r²SCAN": -47, "r²SCAN": -46}, "[0 1 1], [0 1 -1]": {"HSE06": -96, "DD-r²SCAN": -102, "r²SCAN": -93}}}}], "levels": [{"transition": "(+1/0)", "above_the_valence_band_eV": {"HSE06": 1.69, "DD-r²SCAN": 1.84, "r²SCAN": 1.38}, "growth_of_its_distance_from_the_valence_band_meV_per_GPa": {"HSE06": 5, "DD-r²SCAN": 6, "r²SCAN": 4}, "growth_of_its_distance_from_the_conduction_band_meV_per_GPa": {"HSE06": -8, "DD-r²SCAN": -8, "r²SCAN": -7}}, {"transition": "(0/-1)", "notes": ["In r²SCAN it lies outside the gap."], "above_the_valence_band_eV": {"HSE06": 2.2, "DD-r²SCAN": 2.34, "r²SCAN": 1.85}, "growth_of_its_distance_from_the_valence_band_meV_per_GPa": {"HSE06": 7, "DD-r²SCAN": 7, "r²SCAN": 6}, "growth_of_its_distance_from_the_conduction_band_meV_per_GPa": {"HSE06": -9, "DD-r²SCAN": -9, "r²SCAN": -8}}], "agreement_of_the_methods": "Each of the defect's volumes and slopes has 3 methods. Of the 22 that aren't close to zero, they agree on every sign, and their range is a median 9% of the largest size. They agree on the order of the charges' volumes.", "series_in_HSE06": {"hydrostatic_pressure": {"volume_change_%": [-1.5, 0.0, 1.5], "pressure_GPa": [3.59, 0.0, -3.38], "band_gap_eV": [2.214, 2.224, 2.232], "charge_+1": {"change_in_formation_energy_meV": [91, 0, -87], "the_same_at_the_conduction_band_meV": [81, 0, -78], "mean_distance_from_Rh_to_its_4_nearest_C_Å": [1.956, 1.964, 1.972]}, "charge_0": {"change_in_formation_energy_meV": [108, 0, -104], "mean_distance_from_Rh_to_its_4_nearest_C_Å": [1.988, 1.996, 2.005]}, "charge_-1": {"change_in_formation_energy_meV": [130, 0, -127], "mean_distance_from_Rh_to_its_4_nearest_C_Å": [2.02, 2.029, 2.038]}, "(+1/0)_above_the_valence_band_eV": [1.704, 1.687, 1.669], "(0/-1)_above_the_valence_band_eV": [2.218, 2.196, 2.173], "notes": ["At -1.5%, (0/-1) lies in the conduction band, so the charge -1 isn't stable in the gap there, though the supercell holds it."]}, "biaxial_strain_on_(0 0 1)_unless_another_is_named": {"strain_%": [-2.0, -1.0, 0.0, 1.0, 2.0], "stress_GPa": [-9.89, -4.78, 0.0, 4.47, 8.65], "volume_change_per_unit_strain": 1.33, "band_gap_eV": [2.02, 2.123, 2.224, 2.052, 1.89], "rise_of_the_valence_top_beyond_its_mean_slope_meV": [89, 42, 0, 77, 153], "what_spin–orbit_coupling_would_add_to_that_rise_meV": [-1, -1, 0, -5, -6], "charge_+1": {"change_in_formation_energy_meV": [242, 119, 0, -2, -7], "the_same_at_the_conduction_band_meV": [38, 19, 0, -173, -340], "mean_distance_from_Rh_to_its_4_nearest_C_Å": [1.95, 1.956, 1.964, 1.971, 1.978]}, "charge_0": {"plane": ["(1 0 0)", "(1 0 0)", null, "(0 0 1)", "(0 0 1)"], "change_in_formation_energy_meV": [48, 27, 0, -127, -254], "mean_distance_from_Rh_to_its_4_nearest_C_Å": [1.981, 1.989, 1.996, 2.004, 2.012]}, "charge_-1": {"plane": ["(0 0 1)", "(0 0 1)", null, "(1 0 0)", "(1 0 0)"], "change_in_formation_energy_meV": [58, 35, 0, -259, -518], "mean_distance_from_Rh_to_its_4_nearest_C_Å": [2.013, 2.021, 2.029, 2.038, 2.047]}, "(+1/0)_above_the_valence_band_eV": [1.493, 1.595, 1.687, 1.562, 1.44], "(0/-1)_above_the_valence_band_eV": [2.206, 2.204, 2.196, 2.063, 1.932], "notes": ["At -2%, -1%, +1% and +2%, (0/-1) lies in the conduction band, so the charge -1 isn't stable in the gap there, though the supercell holds it."]}, "uniaxial_stress_along_[1 1 0]_unless_another_is_named": {"strain_%": [-1.0, 0.0, 1.0], "stress_GPa": [-5.02, 0.0, 4.76], "volume_change_per_unit_strain": 0.7, "band_gap_eV": [2.122, 2.224, 2.128], "rise_of_the_valence_top_beyond_its_mean_slope_meV": [70, 0, 40], "what_spin–orbit_coupling_would_add_to_that_rise_meV": [-6, 0, -4], "charge_+1": {"change_in_formation_energy_meV": [110, 0, -2], "the_same_at_the_conduction_band_meV": [8, 0, -98], "mean_distance_from_Rh_to_its_4_nearest_C_Å": [1.96, 1.964, 1.967]}, "charge_0": {"direction": ["[0 1 1]", null, "[1 1 0]"], "change_in_formation_energy_meV": [13, 0, -95], "mean_distance_from_Rh_to_its_4_nearest_C_Å": [1.992, 1.996, 2.002]}, "charge_-1": {"direction": ["[1 1 0]", null, "[0 1 1]"], "change_in_formation_energy_meV": [-39, 0, -138], "mean_distance_from_Rh_to_its_4_nearest_C_Å": [2.026, 2.029, 2.034]}, "(+1/0)_above_the_valence_band_eV": [1.59, 1.687, 1.594], "(0/-1)_above_the_valence_band_eV": [2.144, 2.196, 2.153], "notes": ["At -1% and +1%, (0/-1) lies in the conduction band, so the charge -1 isn't stable in the gap there, though the supercell holds it."]}}, "run_times": ["HSE06 relaxation and search for lower states of the perfect supercell, in the DFT code (256 atoms): 32 s on one H200.", "HSE06 relaxation and search for lower states, in the DFT code, 3 runs (256 atoms): 31 to 56 s each on one H100.", "HSE06 relaxations and searches for lower states under strain of the perfect supercell, in the DFT code, 4 runs (256 atoms): 44 to 83 s each on one H200.", "HSE06 relaxations and searches for lower states under strain of the perfect supercell, in the DFT code (256 atoms): 48 s on one H100.", "HSE06 relaxations and searches for lower states under strain, in the DFT code, 3 runs (256 atoms): 184 to 241 s each on one H100.", "r²SCAN relaxation and search for lower states of the perfect supercell, in the DFT code (256 atoms): 128 s on 8 vCPUs (AMD EPYC).", "r²SCAN relaxation, in the DFT code, 2 runs (256 atoms): 82 to 186 s each on 8 vCPUs (AMD EPYC, AMD EPYC 9755).", "HSE06 relaxation, in the DFT code, 2 runs (256 atoms): 13 to 24 s each on one H100.", "DD-r²SCAN relaxation and search for lower states of the perfect supercell, in the DFT code (256 atoms): 35 s on one H200.", "DD-r²SCAN relaxation and search for lower states, in the DFT code, 3 runs (256 atoms): 40 to 131 s each on one H100.", "r²SCAN relaxation and search for lower states, in the DFT code, 3 runs (256 atoms): 578 to 742 s each on 8 vCPUs (Intel Xeon)."]}